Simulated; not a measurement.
{"property": "energy of a planar fault in a random alloy", "host": "Mo", "host_structure": "bcc", "alloy": "Mo(1−x)Ta(x) at x = 0.5", "fault": "midpoint of the slip by 1/2[1 -1 1] on (1 1 0)", "series": ["The midpoint of the slip by 1/2[1 -1 1] on (1 1 0) in bcc Mo(1−x)Ta(x)"], "definition": "The energy is the excess over the same cell before it slips, for each unit of area. The midpoint lies at or near the top of the slip's barrier. It's the mean over six planes, each slipped in turn, with no atoms changing places, and so with no segregation. The alloy is taken as random, in the host's structure, and needn't be stable so.", "method": "r²SCAN, with plane waves and PAW, in a leaning periodic cell of 72 atoms with no vacuum, and one fault in its 14 Å. The cell is a special quasirandom one of our own making, with as many guests in each plane, annealed so that their pairs, and the changes in those on slipping, are near a random alloy's. Its volume and atoms were relaxed. After each slip the atoms and the cell's height relaxed again, with each atomic plane's centre held sideways. The plane waves faded out smoothly about a cutoff of 450 eV, with Gaussian smearing of 0.2 eV, and energies are taken to zero width. It was relaxed on 3×3×2 k-points, and its energy is on 6×5×4. The DFT code's search for lower electronic states ran on each final structure, on the coarser mesh, and included magnetic ones. PBEsol and RPBE repeated every slip as single points on r²SCAN's structures, at 300 and 300 eV. The structures were scaled by 0.993 for PBEsol and 1.008 for RPBE, which brings the pure host to that functional's own volume. There is no spin–orbit coupling, and no vibration or temperature. r²SCAN took 3 such cells, from different seeds, and the energy is their mean. The other methods took the first alone, and add r²SCAN's change from that to the mean. The details below are the first's.", "known_errors": "The energy of slip hasn't been checked against measurements. Denser k-meshes moved three metallic alloys' energies by about 2 mJ/m² or less, which is up to a third of a small one. Six pure metals in this short cell were within 3 mJ/m² of their own records, which is 16% for Ag. Dilute cells from different seeds can be alike, and then understate the error. ", "fault_energy_mJ_per_m2": {"r2SCAN": 1314, "PBEsol": 1329, "RPBE": 1187}, "agreement": "The methods agree on the sign. They span 142, or 11% of their mean size.", "by_cell_r2SCAN_mJ_per_m2": [1317, 1313, 1313], "by_slip_mJ_per_m2": {"r2SCAN": [1343, 1301, 1292, 1350, 1308, 1308], "PBEsol": [1356, 1315, 1310, 1363, 1322, 1325], "RPBE": [1213, 1175, 1166, 1221, 1180, 1183]}, "standard_deviation_of_single_slips_r2SCAN_mJ_per_m2": 23.6, "at_the_fault_r2SCAN": {"on_the_coarser_mesh_mJ_per_m2": 1314, "expansion_along_the_normal_ang": 0.21, "bonds_across_a_plane": {"Mo–Mo": {"count": 6.0, "mean_ang": 2.821}, "Mo–Ta": {"count": 12.0, "mean_ang": 2.823}, "Ta–Ta": {"count": 6.0, "mean_ang": 2.828}}}, "before_the_slip_r2SCAN": {"a_ang": 3.22, "a_over_the_host's": 1.022, "bonds_in_the_cell": {"Mo–Mo": {"count": 71.0, "mean_ang": 2.763}, "Mo–Ta": {"count": 146.0, "mean_ang": 2.783}, "Ta–Ta": {"count": 71.0, "mean_ang": 2.828}}, "mean_bader_charges_e": {"Mo": -0.31, "Ta": 0.31}, "cell_ang": [[7.436, -5.258, 0.0], [1.859, 10.517, 0.0], [0.0, 0.0, 13.661]], "atoms_ang": ["Mo 0.946 1.336 1.113", "Mo 7.438 -1.322 1.180", "Mo 3.703 1.285 1.158", "Ta 2.811 3.915 1.134", "Ta 6.501 1.346 1.081", "Mo 5.569 3.972 1.138", "Ta 1.913 6.603 1.166", "Ta 8.308 3.962 1.098", "Mo 4.665 6.559 1.177", "Ta 1.862 -1.327 1.105", "Ta 5.574 -3.899 1.133", "Mo 4.668 -1.296 1.148", "Ta 0.015 0.042 3.388", "Mo 6.490 -2.625 3.437", "Ta 2.804 -0.031 3.413", "Ta 1.839 2.636 3.456", "Ta 5.597 -0.028 3.427", "Mo 4.644 2.631 3.375", "Mo 0.936 5.234 3.399", "Ta 7.463 2.591 3.426", "Mo 3.683 5.262 3.424", "Mo 2.820 7.901 3.445", "Ta 6.470 5.287 3.428", "Mo 3.725 -2.607 3.391", "Mo 0.900 1.297 5.701", "Mo 7.446 -1.327 5.688", "Ta 3.685 1.308 5.704", "Mo 2.768 3.945 5.680", "Ta 6.510 1.273 5.710", "Ta 5.524 3.904 5.678", "Ta 1.865 6.556 5.695", "Ta 8.369 4.002 5.726", "Ta 4.691 6.609 5.658", "Mo 1.859 -1.304 5.692", "Mo 5.604 -3.898 5.689", "Mo 4.630 -1.355 5.694", "Mo 0.032 0.006 7.981", "Mo 6.492 -2.661 7.945", "Mo 2.773 -0.015 7.976", "Ta 1.810 2.609 7.933", "Ta 5.592 -0.039 7.956", "Ta 4.643 2.628 8.041", "Mo 0.904 5.218 7.994", "Ta 7.485 2.580 8.024", "Ta 3.632 5.265 7.930", "Mo 2.810 7.915 7.936", "Ta 6.505 5.273 7.954", "Mo 3.714 -2.598 7.955", "Mo 0.929 1.322 10.255", "Mo 7.450 -1.321 10.208", "Mo 3.694 1.275 10.233", "Ta 2.798 3.897 10.290", "Mo 6.480 1.325 10.294", "Mo 5.604 3.941 10.263", "Ta 1.849 6.612 10.226", "Mo 8.352 3.961 10.249", "Ta 4.687 6.556 10.201", "Ta 1.816 -1.299 10.250", "Ta 5.635 -3.973 10.247", "Ta 4.661 -1.324 10.218", "Mo 0.015 -0.007 12.506", "Ta 6.579 -2.622 12.513", "Mo 2.782 0.048 12.507", "Mo 1.868 2.590 12.532", "Ta 5.541 -0.010 12.516", "Ta 4.635 2.650 12.543", "Ta 0.919 5.213 12.539", "Mo 7.455 2.635 12.489", "Ta 3.746 5.344 12.550", "Mo 2.758 7.921 12.523", "Mo 6.530 5.237 12.514", "Ta 3.705 -2.616 12.564"]}, "run_times": ["r²SCAN relaxation of the perfect crystal, in the DFT code (1 atoms): 13 s on 8 vCPUs (AMD EPYC).", "r²SCAN relaxation and single point of the perfect alloy, in the DFT code, 3 runs (72 atoms): 1,266 to 1,538 s each on 16 vCPUs (AMD EPYC).", "r²SCAN relaxation and single point of the alloy, slipped on one plane, in the DFT code, 18 runs (72 atoms): 850 to 1,478 s each on 16 vCPUs (AMD EPYC).", "PBEsol search for the perfect crystal's volume, in the DFT code (1 atoms): 5 s on 8 vCPUs (AMD EPYC).", "PBEsol single points on r²SCAN's structures, in the DFT code, 7 runs (72 atoms): 239 to 314 s each on 16 vCPUs (AMD EPYC).", "RPBE search for the perfect crystal's volume, in the DFT code (1 atoms): 6 s on 8 vCPUs (AMD EPYC).", "RPBE single points on r²SCAN's structures, in the DFT code, 7 runs (72 atoms): 249 to 324 s each on 16 vCPUs (AMD EPYC)."]}